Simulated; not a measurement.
{"material": "amorphous Si₆₉La₃₁ oxide", "family": "silicate, aluminate and oxynitride glasses", "design": {"Al": 0, "Mg": 0, "Sr": 0, "La": 31, "Y": 0, "Sc": 0, "Ta": 0, "Ti": 0, "nitrogen": 0}, "nominal_atomic_percent": {"Si": 24.25, "La": 10.9, "O": 64.85}, "method": "One small cell of this glass, which a learned potential quenched from the melt. r²SCAN in the DFT code relaxed the atoms without spin, in a cell whose volume the potential had set, and HSE06 was run on the result. A gap lies between a cell's highest filled and lowest empty levels at Γ, so tail and defect states count. The formation energy is from the elements' crystals and O₂ and N₂ molecules, with no correction. The quench is many orders of magnitude faster than any real melt's, and the glass has no hydrogen or pores, so a deposited film may be denser or lighter. This composition may crystallise or unmix when it is really melted.", "check_against_measurements": "None of these values has been checked against measurements.", "atoms_in_the_cell": {"La": 8, "O": 50, "Si": 19}, "shows_crystalline_order": false, "formation_energy_ev_per_atom": -3.138, "r2scan_gap_ev": 4.523, "hse06_gap_ev": 5.912, "relaxation": {"converged": true, "steps": 13, "energy_change_ev": -0.201, "largest_force_left_ev_per_angstrom": 0.053}, "structure_from_the_learned_potential": {"cubic_cell_side_angstrom": 10.502, "positions_angstrom": {"La": [[7.83, 0.721, 1.029], [10.393, 8.558, 0.605], [0.427, 4.92, 4.77], [6.126, 3.673, 2.882], [9.473, 9.824, 6.744], [3.432, 2.727, 10.091], [4.047, 7.163, 4.357], [2.102, 7.229, 8.078]], "O": [[7.163, 1.49, 3.106], [0.859, 9.554, 8.859], [3.304, 0.36, 8.736], [1.361, 6.99, 4.088], [2.011, 0.176, 2.582], [8.221, 6.012, 0.479], [9.596, 1.597, 0.078], [8.347, 4.687, 2.933], [2.098, 3.068, 6.114], [3.956, 3.092, 1.731], [2.314, 4.793, 0.853], [3.172, 0.84, 5.122], [3.944, 8.832, 2.911], [6.897, 2.918, 0.565], [0.545, 9.493, 4.543], [4.644, 4.141, 6.645], [7.135, 9.462, 2.89], [7.209, 3.124, 6.707], [6.258, 7.411, 1.443], [1.974, 8.516, 1.141], [9.926, 10.406, 2.305], [8.354, 0.057, 5.021], [1.272, 0.686, 6.883], [5.614, 3.066, 8.823], [1.828, 3.925, 3.316], [3.748, 8.311, 9.169], [3.804, 10.321, 0.652], [6.363, 7.152, 4.088], [2.468, 5.591, 6.232], [0.193, 7.762, 6.42], [7.912, 4.328, 8.854], [5.666, 0.014, 4.78], [2.637, 8.413, 5.936], [0.779, 6.542, 9.89], [6.639, 7.434, 9.315], [5.045, 2.601, 4.462], [7.529, 9.25, 7.602], [10.476, 5.69, 1.666], [9.449, 4.562, 6.507], [5.865, 5.186, 10.378], [5.808, 9.999, 9.546], [1.289, 1.744, 9.238], [4.106, 5.319, 2.919], [0.2, 3.956, 10.064], [8.634, 7.345, 2.602], [5.035, 1.545, 6.825], [2.777, 4.245, 8.477], [8.279, 9.293, 10.139], [9.513, 2.458, 8.079], [0.662, 1.476, 4.423]], "Si": [[6.71, 6.56, 0.142], [7.049, 7.839, 2.841], [6.685, 3.869, 9.806], [3.013, 4.233, 6.896], [8.558, 3.678, 7.475], [7.054, 8.996, 9.089], [1.212, 8.146, 5.192], [10.323, 2.49, 9.513], [4.183, 9.754, 9.655], [7.111, 0.169, 4.047], [0.828, 5.242, 0.324], [5.667, 2.975, 7.16], [0.587, 0.161, 3.373], [3.003, 4.302, 2.32], [8.882, 5.828, 1.974], [1.687, 0.355, 8.438], [2.967, 9.536, 1.877], [1.816, 1.547, 5.575], [4.728, 1.246, 5.227]]}}, "structure_relaxed_by_dft": {"cubic_cell_side_angstrom": 10.502, "positions_angstrom": {"La": [[7.909, 0.748, 1.081], [10.363, 8.456, 0.626], [0.381, 5.029, 4.71], [6.112, 3.674, 2.907], [9.482, 9.773, 6.69], [3.42, 2.753, 10.068], [4.079, 7.162, 4.357], [2.094, 7.228, 8.029]], "O": [[7.15, 1.488, 3.151], [0.864, 9.506, 8.853], [3.295, 0.345, 8.75], [1.415, 6.994, 4.045], [2.117, 0.312, 2.611], [8.184, 5.951, 0.496], [9.361, 1.518, 10.125], [8.39, 4.686, 2.976], [2.109, 3.045, 6.171], [3.9, 3.051, 1.715], [2.31, 4.793, 0.86], [3.176, 0.798, 5.211], [3.925, 8.845, 2.922], [6.886, 2.908, 0.608], [0.612, 9.492, 4.449], [4.642, 4.121, 6.658], [7.122, 9.451, 2.848], [7.226, 3.191, 6.696], [6.239, 7.323, 1.497], [1.891, 8.632, 1.219], [10.015, 0.045, 2.259], [8.306, 10.478, 5.01], [1.251, 0.658, 6.913], [5.633, 3.049, 8.828], [1.781, 3.945, 3.309], [3.72, 8.287, 9.214], [3.825, 10.318, 0.662], [6.408, 7.161, 4.122], [2.492, 5.589, 6.192], [0.212, 7.758, 6.335], [7.928, 4.293, 8.879], [5.635, 10.473, 4.766], [2.665, 8.388, 5.92], [0.758, 6.475, 9.85], [6.591, 7.413, 9.346], [5.005, 2.576, 4.468], [7.634, 9.25, 7.752], [10.467, 5.712, 1.657], [9.306, 4.849, 6.454], [5.845, 5.145, 10.381], [5.79, 9.975, 9.547], [1.276, 1.719, 9.259], [4.117, 5.259, 2.951], [0.182, 3.869, 10.173], [8.646, 7.338, 2.578], [5.122, 1.523, 6.822], [2.767, 4.286, 8.475], [8.184, 9.21, 10.359], [9.71, 2.724, 7.868], [0.692, 1.491, 4.469]], "Si": [[6.675, 6.523, 0.166], [7.059, 7.821, 2.85], [6.697, 3.841, 9.831], [3.014, 4.241, 6.885], [8.572, 3.843, 7.415], [7.069, 8.972, 9.195], [1.257, 8.16, 5.142], [10.309, 2.509, 9.373], [4.174, 9.726, 9.671], [7.076, 0.127, 4.031], [0.82, 5.211, 0.329], [5.691, 2.984, 7.162], [0.672, 0.229, 3.356], [2.991, 4.277, 2.339], [8.867, 5.805, 1.978], [1.677, 0.323, 8.464], [2.975, 9.601, 1.907], [1.829, 1.538, 5.635], [4.733, 1.22, 5.245]]}}, "run_times": ["a learned potential's quench at 7 K/ps in LAMMPS, 4 melts to a run, 4 runs (401 atoms): 2,485 to 4,068 s each on 4 vCPUs (AMD EPYC, Intel Xeon).", "a learned potential's quench of 6 small cells in LAMMPS (77 atoms): 223 s on 4 vCPUs (AMD EPYC).", "r²SCAN relaxation, 6 runs (77 to 82 atoms): 29 to 122 s each on 16 vCPUs (AMD EPYC, Intel Xeon).", "r²SCAN single point, 6 runs (77 to 82 atoms): 6 to 24 s each on 16 vCPUs (AMD EPYC, Intel Xeon).", "HSE06 single point, 6 runs (77 to 82 atoms): 16 to 36 s each on 16 vCPUs (AMD EPYC, Intel Xeon)."]}